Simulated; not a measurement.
{"title": "Native point defects in RhAl", "crystal": {"formula": "RhAl", "structure": "CsCl type", "space group": "Pm-3m (221)", "r²SCAN conventional cell's edges in Å, and its angles": [2.978, 2.978, 2.978, 90.0, 90.0, 90.0]}, "method": "Plane-wave PAW DFT in our DFT code, in a periodic cell of 108 sites, at the perfect crystal's lattice at 0 K, with no spin–orbit coupling or zero-point energy. The learned potential PET-MAD proposed the starting structures, and gives none of the values. Structures and vibrations are r²SCAN's, without spin, with 0.25 eV of Gaussian smearing and k-points about 0.25 Å⁻¹ apart. Energies are single points on an interpolated mesh that is three times as fine, extrapolated from 0.15 eV of smearing to none, each with a search for lower electronic and magnetic states at 0.35 Å⁻¹. PBEsol and RPBE take those structures, scaled to their own volumes of the crystal. The smooth cutoff's middle is 450 eV in r²SCAN and 360 eV in the others. Each energy is corrected to zero pressure, by r²SCAN's stress and bulk modulus. The vibrations of 1 higher form were run separately, in 4 minutes on an H100, and aren't among its listed runs.", "lab_check": "This method missed its lab check. The main method differed from the measured values of 12 energies of vacancies' formation and migration by 12% on average; 5 elements' activation energies of self-diffusion by 3% on average; 5 elements' diffusion coefficients at high temperatures by a factor of 6.9 on average (all too low); 7 tracers' activation energies in compounds by 27% on average (5 too high); and 4 tracers' diffusion coefficients in compounds by a factor of 110 on average (all too low). Those are in Al, Co, Cu, Mo, MoSi2, Ni2Si, Ni3Al, NiAl, TiAl and W, and we found no firm value for Ru, Rh or Ir. Only the compounds' tracers were outside our limits. Compounds were taken as exactly stoichiometric, though a slight excess of one element can move their energies by more than these misses.", "our_tests": "In r²SCAN, in five or six crystals of high symmetry, cells of over twice the size moved 24 single defects' formation energies by 2% on average (0.13 eV at most), and 10 vacancies' barriers by 2% (0.08 eV). One of those cells' 9 searches for an interstitial missed its lowest form, by 0.2 eV. Denser k-points moved such energies by under 1% on average, and prefactors by up to threefold. A second search, on another potential, repeated 20 of 20 defects' barriers, and VASP's single points differed on 13 by under 1% on average (0.04 eV at most). A search can still miss a lower form or route. ", "about": "Defects are dilute and in equilibrium, which a real film may be far from at 400 °C or less. All methods take their entropies from r²SCAN's classical harmonic vibrations, with any under 1.0 THz raised to that, and with an even thermal expansion to first order. Electrons' and spins' entropies are left out. A compound's formation energies are effective ones: the slope of the Arrhenius plot of a defect's number at 300 °C, at a fixed composition, which is about zero for the defect that holds an excess. An excess of either element is held in solution, though a real crystal may shed it as another phase. Lengths are in Å, volumes in Å³, charges in e and moments in μB. Bader charges are rough, and are left out where the program found their basins unstable.", "search": "Each unlike site's vacancy or antisite was shaken, and an extra atom was tried in the holes and as dumbbells. DFT relaxed the lowest few of each. A compound's vacancy may fall lower by taking in an atom of the other element, which isn't sought here.", "supercell": [[8.9356, 8.9356, 0.0], [8.9356, 0.0, 8.9356], [8.9356, -8.9356, 0.0]], "perfect crystal, in r²SCAN": {"Al": {"mean Bader charge": 2.15, "mean Bader volume": 4.8}, "Rh": {"mean Bader charge": -2.15, "mean Bader volume": 21.7}}, "sets of far-apart defects that keep the composition, eV": {"the vacancies of one formula unit": {"r²SCAN": 1.69, "PBEsol": 1.87, "RPBE": 1.52}, "one antisite of each kind": {"r²SCAN": 5.61, "PBEsol": 5.38, "RPBE": 5.09}, "Rh's vacancy and interstitial": {"r²SCAN": 8.28, "PBEsol": 8.1, "RPBE": 7.39}, "Al's vacancy and interstitial": {"r²SCAN": 8.79, "PBEsol": 8.73, "RPBE": 7.85}}, "defects": [{"defect": "Al vacancy", "stoichiometric": {"effective formation energy, eV": {"r²SCAN": 0.84, "PBEsol": 0.93, "RPBE": 0.76}, "log10 of its share of the sites at 400 °C": {"r²SCAN": -7.7, "PBEsol": -8.4, "RPBE": -7.1}}, "0.2 at.% more Al": {"effective formation energy, eV": {"r²SCAN": 1.69, "PBEsol": 1.87, "RPBE": 1.52}, "log10 of its share of the sites at 400 °C": {"r²SCAN": -13.1, "PBEsol": -14.4, "RPBE": -11.8}}, "0.2 at.% more Rh": {"effective formation energy, eV": {"r²SCAN": 0.0, "PBEsol": -0.03, "RPBE": 0.0}, "log10 of its share of the sites at 400 °C": {"r²SCAN": -2.4, "PBEsol": -2.5, "RPBE": -2.4}}, "r²SCAN relaxation volume": -6.2, "in r²SCAN": {"parts": [{"part": "Al vacancy", "neighbours": {"Rh": "8 at 2.59", "Al": "6 at 2.92"}, "neighbours in the perfect cell": {"Rh": "8 at 2.58", "Al": "6 at 2.98"}, "neighbours' mean Bader charges": {"Rh": -2.0, "Al": 2.09}}]}, "structure": {"elements, in order": "Al53Rh54", "positions": [[4.4552, -1.4766, 1.4893], [4.4079, 1.4894, 1.4893], [13.3908, -7.4463, 4.4552], [13.3909, -4.4804, 1.4894], [7.4591, -4.4806, 1.4893], [7.4454, -1.4902, 1.4893], [7.4461, -1.4895, 4.4681], [7.4435, 1.4893, 1.4893], [7.4455, 1.4893, 4.4688], [16.3947, -7.4464, 7.4591], [7.4454, 4.4688, 1.4894], [16.3818, -4.4676, 4.4682], [16.3946, -1.4767, 1.4893], [10.425, -4.5278, 1.4893], [10.4249, -4.4804, 4.4552], [10.4249, -1.4921, 1.4893], [10.4249, -1.4902, 4.4688], [10.4249, -1.4766, 7.459], [10.4249, 1.4892, 1.4893], [10.4249, 1.4893, 4.4707], [10.4251, 1.4893, 7.5065], [10.4249, 4.4706, 1.4893], [10.4249, 4.4687, 4.4688], [19.3606, -4.4805, 7.459], [10.4249, 7.5064, 1.4894], [19.3605, -1.4766, 4.4551], [13.3877, -4.4835, 4.4523], [13.4036, -4.4676, 7.4462], [13.4044, -1.4902, 1.4893], [13.4037, -1.4896, 4.4681], [13.3877, -1.4736, 7.4621], [13.4063, 1.4892, 1.4893], [13.4044, 1.4893, 4.4687], [13.3908, 1.4893, 7.459], [13.4043, 4.4687, 1.4893], [13.4037, 4.4681, 4.468], [13.3879, 4.4522, 7.462], [13.3878, 7.4621, 4.4521], [22.3393, -1.4895, 7.4461], [16.3978, -4.4836, 7.4622], [16.3977, -1.4736, 4.4522], [16.3817, -1.4896, 7.4462], [16.442, 1.4893, 1.4892], [16.3946, 1.4892, 4.4552], [16.381, 1.4893, 7.4454], [16.3977, 4.4522, 4.4521], [16.3818, 4.4681, 7.4461], [16.3978, 7.4621, 7.4621], [19.3605, -1.4902, 7.4454], [19.3606, 1.4892, 4.4078], [19.3605, 1.4892, 7.4435], [19.3605, 4.4687, 7.4455], [22.34, 1.4892, 7.4455], [-0.0068, -0.0071, -0.0069], [2.9751, -2.9869, 0.0034], [2.9855, -0.007, -0.0069], [2.9856, -0.0068, 2.9855], [2.9858, 2.9857, -0.007], [5.9487, -5.9605, 0.0034], [5.957, -2.9786, 0.0004], [5.9571, -2.9785, 2.9781], [5.9653, 0.0034, 0.0034], [5.9654, 0.0035, 2.9752], [5.9571, 0.0004, 5.9571], [5.9654, 2.9752, 0.0034], [5.9654, 2.9752, 2.9753], [5.9571, 5.9571, 0.0004], [8.9288, -5.9501, -0.0069], [8.9288, -5.9501, 2.9857], [8.939, -2.9703, 0.0034], [8.939, -2.9703, 2.9751], [8.936, -2.9785, 5.9571], [8.9376, 0.002, 0.002], [8.9376, 0.002, 2.9766], [8.939, 0.0034, 5.9489], [8.9376, 2.9765, 0.002], [8.9376, 2.9765, 2.9766], [8.9391, 2.9752, 5.9489], [8.939, 5.9488, 0.0034], [8.939, 5.9488, 2.9753], [11.9212, -5.95, 2.9856], [11.9107, -5.9605, 5.9655], [11.9109, -2.9703, 0.0034], [11.9108, -2.9703, 2.9752], [11.9138, -2.9786, 5.9572], [11.9122, 0.002, 0.002], [11.9122, 0.002, 2.9766], [11.9109, 0.0034, 5.9488], [11.9121, 2.9765, 0.002], [11.9122, 2.9765, 2.9766], [11.9109, 2.9752, 5.9488], [11.9108, 5.9488, 2.9752], [11.9138, 5.9571, 5.9571], [14.8927, -5.9575, 5.9572], [14.8927, -2.9786, 2.9783], [14.8927, -2.9786, 5.9572], [14.8845, 0.0033, 0.0033], [14.8844, 0.0033, 2.9752], [14.8927, 0.0004, 5.9571], [14.8844, 2.9752, 2.9752], [14.8927, 2.9782, 5.957], [14.8927, 5.9571, 5.957], [17.8717, -2.9786, 5.9572], [17.8642, -0.0069, 2.9855], [17.8746, 0.0033, 5.9653], [17.8746, 2.9751, 5.9654], [20.8464, 0.0033, 5.9653]]}}, {"defect": "Rh vacancy", "stoichiometric": {"effective formation energy, eV": {"r²SCAN": 0.84, "PBEsol": 0.93, "RPBE": 0.76}, "log10 of its share of the sites at 400 °C": {"r²SCAN": -7.7, "PBEsol": -8.4, "RPBE": -7.1}}, "0.2 at.% more Al": {"effective formation energy, eV": {"r²SCAN": 0.0, "PBEsol": 0.0, "RPBE": 0.0}, "log10 of its share of the sites at 400 °C": {"r²SCAN": -2.4, "PBEsol": -2.4, "RPBE": -2.4}}, "0.2 at.% more Rh": {"effective formation energy, eV": {"r²SCAN": 1.69, "PBEsol": 1.89, "RPBE": 1.52}, "log10 of its share of the sites at 400 °C": {"r²SCAN": -13.1, "PBEsol": -14.3, "RPBE": -11.8}}, "r²SCAN relaxation volume": -4.2, "in r²SCAN": {"parts": [{"part": "Rh vacancy", "neighbours": {"Al": "8 at 2.47", "Rh": "6 at 3.01"}, "neighbours in the perfect cell": {"Al": "8 at 2.58", "Rh": "6 at 2.98"}, "neighbours' mean Bader charges": {"Al": 2.06, "Rh": -2.61}}]}, "structure": {"elements, in order": "Al54Rh53", "positions": [[10.3644, -7.507, 1.4287], [4.4644, -1.4876, 1.4875], [4.4644, 1.4875, 1.4875], [13.4035, -7.4496, 4.4678], [13.4035, -4.4678, 1.486], [7.4482, -4.4714, 1.4875], [7.4486, -1.4871, 1.4871], [7.4481, -1.4876, 4.4713], [7.4486, 1.4871, 1.4871], [7.4481, 1.4876, 4.4713], [16.4425, -7.5069, 7.5069], [7.4482, 4.4713, 1.4875], [16.3852, -4.4678, 4.4678], [16.4426, -1.4286, 1.4287], [10.4232, -4.4714, 1.4875], [10.4217, -4.4678, 4.4678], [10.4228, -1.4871, 1.4871], [10.4232, -1.4875, 4.4713], [10.3643, -1.4286, 7.5069], [10.4228, 1.4871, 1.4871], [10.4232, 1.4875, 4.4713], [10.3644, 1.4286, 7.5069], [10.4232, 4.4714, 1.4875], [10.4217, 4.4678, 4.4678], [19.3589, -4.4714, 7.4481], [10.3644, 7.507, 1.4287], [19.3588, -1.4876, 4.4643], [13.4035, -4.4678, 4.4678], [13.4034, -4.4678, 7.4496], [13.407, -1.4875, 1.4875], [13.4035, -1.4861, 4.4678], [13.4, -1.4875, 7.4481], [13.407, 1.4875, 1.4875], [13.4035, 1.4861, 4.4678], [13.4, 1.4875, 7.4481], [13.4035, 4.4678, 1.486], [13.4035, 4.4678, 4.4678], [13.4035, 4.4678, 7.4496], [13.4035, 7.4495, 4.4678], [22.3426, -1.4876, 7.4481], [16.3838, -4.4714, 7.4481], [16.3837, -1.4876, 4.4643], [16.3842, -1.4871, 7.4485], [16.4427, 1.4286, 1.4287], [16.3838, 1.4875, 4.4643], [16.3842, 1.4871, 7.4485], [16.3853, 4.4678, 4.4678], [16.3838, 4.4714, 7.4481], [16.4425, 7.507, 7.5069], [19.3584, -1.4871, 7.4485], [19.3588, 1.4875, 4.4643], [19.3584, 1.4871, 7.4485], [19.3588, 4.4714, 7.4481], [22.3426, 1.4875, 7.4481], [2.9708, -2.9708, 0.0], [3.0135, 0.0, 0.0], [2.9709, 0.0, 2.9709], [2.9709, 2.9708, 0.0], [5.9648, -5.9648, 0.0], [5.9553, -2.9805, 0.0], [5.9579, -2.9778, 2.9777], [5.978, 0.0, 0.0], [5.9553, 0.0, 2.9804], [5.9648, 0.0, 5.9648], [5.9553, 2.9804, 0.0], [5.9579, 2.9777, 2.9777], [5.9648, 5.9648, 0.0], [8.9357, -5.9224, 0.0], [8.9357, -5.9648, 2.9708], [8.9357, -2.9577, 0.0], [8.9357, -2.9805, 2.9804], [8.9356, -2.9708, 5.9648], [8.9357, 0.0, 0.0], [8.9357, 0.0, 2.9576], [8.9356, 0.0, 5.9222], [8.9357, 2.9577, 0.0], [8.9357, 2.9804, 2.9804], [8.9357, 2.9708, 5.9648], [8.9357, 5.9224, 0.0], [8.9356, 5.9648, 2.9709], [11.9094, -5.9619, 2.9737], [11.9134, -5.9579, 5.9579], [11.9161, -2.9805, 0.0], [11.9134, -2.9778, 2.9777], [11.9094, -2.9737, 5.9619], [11.8933, 0.0, 0.0], [11.9161, 0.0, 2.9804], [11.9065, 0.0, 5.9648], [11.9161, 2.9805, 0.0], [11.9134, 2.9777, 2.9777], [11.9094, 2.9737, 5.9619], [11.9094, 5.9619, 2.9737], [11.9134, 5.9579, 5.9579], [14.8976, -5.9619, 5.9619], [14.8976, -2.9737, 2.9737], [14.8936, -2.9778, 5.9579], [14.8579, 0.0, 0.0], [14.9005, 0.0, 2.9708], [14.8909, 0.0, 5.9552], [14.8976, 2.9737, 2.9737], [14.8936, 2.9777, 5.9579], [14.8976, 5.9619, 5.9619], [17.8713, -2.9805, 5.9552], [17.8713, 0.0, 3.0135], [17.8713, 0.0, 5.978], [17.8713, 2.9804, 5.9552], [20.8517, 0.0, 5.9552]]}}, {"defect": "Al on Rh's site", "stoichiometric": {"effective formation energy, eV": {"r²SCAN": 3.04, "PBEsol": 3.09, "RPBE": 2.79}, "log10 of its share of the sites at 400 °C": {"r²SCAN": -22.3, "PBEsol": -22.7, "RPBE": -20.5}}, "0.2 at.% more Al": {"effective formation energy, eV": {"r²SCAN": 1.36, "PBEsol": 1.23, "RPBE": 1.28}, "log10 of its share of the sites at 400 °C": {"r²SCAN": -11.7, "PBEsol": -10.7, "RPBE": -11.0}}, "0.2 at.% more Rh": {"effective formation energy, eV": {"r²SCAN": 4.73, "PBEsol": 5.01, "RPBE": 4.31}, "log10 of its share of the sites at 400 °C": {"r²SCAN": -33.0, "PBEsol": -34.5, "RPBE": -29.9}}, "r²SCAN relaxation volume": 4.0, "in r²SCAN": {"parts": [{"part": "Al on Rh's site", "neighbours": {"Al": "8 at 2.65", "Rh": "6 at 2.92"}, "Bader charge": 0.96, "Bader volume": 10.1}]}, "structure": {"elements, in order": "Al55Rh53", "positions": [[10.4644, -7.4066, 1.5287], [4.4678, -1.4832, 1.4831], [4.4679, 1.4832, 1.4831], [13.4034, -7.4476, 4.4678], [13.4034, -4.4679, 1.4881], [7.4524, -4.4675, 1.4832], [7.4494, -1.4861, 1.4863], [7.4525, -1.4831, 4.4678], [7.4495, 1.4862, 1.4862], [7.4525, 1.4832, 4.4676], [16.3431, -7.4071, 7.407], [7.4524, 4.4678, 1.4832], [16.3832, -4.4678, 4.4678], [16.3424, -1.5289, 1.5286], [10.4188, -4.4677, 1.4832], [10.4238, -4.4678, 4.4679], [10.4219, -1.4862, 1.4863], [10.4189, -1.4832, 4.4677], [10.4633, -1.5279, 7.4077], [10.4219, 1.4862, 1.4862], [10.4188, 1.4833, 4.4676], [10.4636, 1.5284, 7.4074], [10.4188, 4.4677, 1.4832], [10.4237, 4.4678, 4.4679], [19.3544, -4.4678, 7.4525], [10.4641, 7.407, 1.5284], [19.3544, -1.4831, 4.4679], [13.4035, -4.4678, 4.468], [13.4035, -4.4678, 7.4474], [13.4034, -1.4833, 1.4831], [13.4033, -1.488, 4.468], [13.4033, -1.4831, 7.4525], [13.4035, 1.4832, 1.4832], [13.4034, 1.488, 4.4679], [13.4035, 1.4831, 7.4524], [13.4035, 4.4678, 1.4881], [13.4033, 4.4679, 4.468], [13.4034, 4.4677, 7.4475], [13.4035, 7.4477, 4.4679], [22.339, -1.4832, 7.4525], [16.3882, -4.4676, 7.4524], [16.3883, -1.4831, 4.4678], [16.385, -1.4861, 7.4494], [16.3421, 1.5293, 1.5289], [16.3882, 1.4832, 4.4678], [16.385, 1.4862, 7.4495], [16.3831, 4.468, 4.468], [16.3882, 4.4678, 7.4525], [16.3431, 7.4075, 7.4073], [19.3575, -1.4862, 7.4494], [19.3544, 1.4832, 4.4678], [19.3575, 1.4862, 7.4495], [19.3544, 4.4678, 7.4525], [22.3389, 1.4832, 7.4525], [-0.0008, 0.0009, 0.0015], [2.9862, -2.9865, 0.0001], [2.9249, 0.0002, 0.0001], [2.986, -0.0001, 2.9862], [2.9862, 2.9861, -0.0001], [5.9497, -5.9495, -0.0003], [5.9605, -2.9755, 0.0], [5.9588, -2.9766, 2.9768], [5.9566, 0.0, 0.0], [5.9603, 0.0, 2.9753], [5.9493, 0.0003, 5.9496], [5.9603, 2.9753, 0.0], [5.9589, 2.9767, 2.9769], [5.949, 5.9493, -0.0001], [8.9356, -6.0103, 0.0004], [8.9355, -5.9491, 2.9864], [8.9357, -2.9787, 0.0001], [8.9356, -2.9755, 2.9754], [8.9358, -2.9862, 5.9493], [8.9357, 0.0, -0.0001], [8.9358, 0.0, 2.9787], [8.9357, 0.0003, 6.0097], [8.9358, 2.9785, 0.0], [8.9356, 2.9756, 2.9753], [8.9356, 2.9863, 5.9496], [8.9352, 6.01, 0.0003], [8.9358, 5.9495, 2.9863], [11.9234, -5.9479, 2.9879], [11.9124, -5.9589, 5.959], [11.911, -2.9755, 0.0], [11.9124, -2.9767, 2.9767], [11.9235, -2.9876, 5.9478], [11.9149, -0.0001, 0.0], [11.9111, 0.0, 2.9754], [11.9217, 0.0001, 5.9495], [11.9113, 2.9752, 0.0], [11.9123, 2.9768, 2.9769], [11.9234, 2.9877, 5.948], [11.9233, 5.9479, 2.988], [11.9123, 5.9589, 5.959], [14.8834, -5.9479, 5.948], [14.8835, -2.9879, 2.9879], [14.8945, -2.9768, 5.9589], [14.9468, 0.0, -0.0002], [14.8851, -0.0001, 2.9862], [14.8959, 0.0, 5.9603], [14.8834, 2.988, 2.9879], [14.8945, 2.9768, 5.9589], [14.8834, 5.948, 5.9479], [17.8712, -2.9753, 5.9602], [17.8713, 0.0003, 2.9237], [17.8714, 0.0, 5.9563], [17.8712, 2.9753, 5.9603], [20.8467, 0.0, 5.9603]]}}, {"defect": "Rh on Al's site", "stoichiometric": {"effective formation energy, eV": {"r²SCAN": 2.56, "PBEsol": 2.29, "RPBE": 2.29}, "log10 of its share of the sites at 400 °C": {"r²SCAN": -17.3, "PBEsol": -15.3, "RPBE": -15.3}}, "0.2 at.% more Al": {"effective formation energy, eV": {"r²SCAN": 4.25, "PBEsol": 4.15, "RPBE": 3.81}, "log10 of its share of the sites at 400 °C": {"r²SCAN": -28.0, "PBEsol": -27.3, "RPBE": -24.7}}, "0.2 at.% more Rh": {"effective formation energy, eV": {"r²SCAN": 0.88, "PBEsol": 0.37, "RPBE": 0.78}, "log10 of its share of the sites at 400 °C": {"r²SCAN": -6.7, "PBEsol": -3.4, "RPBE": -5.9}}, "r²SCAN relaxation volume": 2.5, "in r²SCAN": {"parts": [{"part": "Rh on Al's site", "neighbours": {"Rh": "8 at 2.65", "Al": "6 at 2.91"}, "Bader charge": -0.41, "Bader volume": 15.0}]}, "structure": {"elements, in order": "Al53Rh55", "positions": [[4.4696, -1.4911, 1.4893], [4.4035, 1.4893, 1.4893], [13.4053, -7.4464, 4.4697], [13.4053, -4.466, 1.4893], [7.4446, -4.466, 1.4893], [7.4487, -1.4869, 1.4893], [7.4501, -1.4856, 4.4641], [7.4431, 1.4893, 1.4893], [7.4487, 1.4893, 4.4655], [16.3802, -7.4464, 7.4446], [7.4487, 4.4655, 1.4893], [16.3857, -4.4715, 4.4641], [16.3802, -1.4911, 1.4893], [10.425, -4.5322, 1.4894], [10.4249, -4.466, 4.4697], [10.4249, -1.4926, 1.4893], [10.4249, -1.487, 4.4655], [10.4249, -1.4911, 7.4446], [10.4249, 1.4893, 1.4893], [10.4249, 1.4893, 4.4711], [10.425, 1.4893, 7.5107], [10.4249, 4.4711, 1.4893], [10.4249, 4.4654, 4.4655], [19.3605, -4.466, 7.4446], [10.425, 7.5105, 1.4893], [19.3606, -1.4911, 4.4697], [13.4095, -4.4618, 4.4739], [13.3998, -4.4716, 7.4501], [13.4011, -1.487, 1.4893], [13.3997, -1.4856, 4.4642], [13.4095, -1.4953, 7.4404], [13.4067, 1.4893, 1.4893], [13.4011, 1.4893, 4.4655], [13.4053, 1.4893, 7.4446], [13.4011, 4.4654, 1.4893], [13.3998, 4.4641, 4.4641], [13.4095, 4.4738, 7.4404], [13.4095, 7.4403, 4.4739], [22.3354, -1.4856, 7.4501], [16.376, -4.4618, 7.4404], [16.376, -1.4953, 4.4738], [16.3857, -1.4856, 7.4501], [16.4462, 1.4892, 1.4893], [16.3802, 1.4892, 4.4697], [16.3844, 1.4892, 7.4487], [16.376, 4.4738, 4.4738], [16.3857, 4.4641, 7.4501], [16.376, 7.4403, 7.4404], [19.3606, -1.487, 7.4488], [19.3606, 1.4893, 4.4037], [19.3606, 1.4893, 7.4431], [19.3606, 4.4655, 7.4487], [22.3367, 1.4893, 7.4488], [-0.0422, -0.0422, -0.0422], [2.9764, -2.991, 0.0022], [3.0208, -0.0423, -0.0422], [3.0208, -0.0423, 3.0209], [3.0209, 3.0208, -0.0423], [5.9447, -5.9593, 0.0023], [5.9571, -2.9785, 0.0015], [5.9571, -2.9786, 2.9771], [5.9694, 0.0022, 0.0023], [5.9695, 0.0022, 2.9764], [5.9571, 0.0014, 5.9571], [5.9695, 2.9763, 0.0023], [5.9695, 2.9763, 2.9764], [5.9571, 5.9571, 0.0015], [8.8933, -5.9149, -0.0422], [8.8934, -5.9149, 3.0209], [8.9379, -2.9662, 0.0023], [8.9379, -2.9662, 2.9763], [8.9371, -2.9785, 5.9571], [8.9393, 0.0037, 0.0037], [8.9393, 0.0037, 2.9749], [8.9379, 0.0022, 5.9448], [8.9394, 2.9748, 0.0037], [8.9393, 2.9748, 2.9749], [8.9379, 2.9763, 5.9448], [8.9379, 5.9447, 0.0023], [8.9379, 5.9447, 2.9764], [11.9565, -5.9149, 3.021], [11.912, -5.9593, 5.9695], [11.912, -2.9662, 0.0023], [11.912, -2.9662, 2.9764], [11.9128, -2.9786, 5.9571], [11.9105, 0.0037, 0.0037], [11.9105, 0.0037, 2.9749], [11.912, 0.0022, 5.9448], [11.9105, 2.9748, 0.0037], [11.9105, 2.9748, 2.9749], [11.912, 2.9763, 5.9448], [11.912, 5.9447, 2.9764], [11.9128, 5.9571, 5.9571], [14.8927, -5.9585, 5.9571], [14.8927, -2.9785, 2.9772], [14.8927, -2.9786, 5.9571], [14.8804, 0.0022, 0.0023], [14.8804, 0.0022, 2.9764], [14.8927, 0.0014, 5.9571], [14.8804, 2.9763, 2.9764], [14.8927, 2.9771, 5.9571], [14.8927, 5.9571, 5.9571], [17.8727, -2.9786, 5.9571], [17.8291, -0.0422, 3.0208], [17.8735, 0.0022, 5.9695], [17.8735, 2.9763, 5.9695], [20.8476, 0.0022, 5.9695], [10.425, -7.4462, 1.4893]]}}, {"defect": "Al interstitial", "stoichiometric": {"effective formation energy, eV": {"r²SCAN": 7.95, "PBEsol": 7.79, "RPBE": 7.09}, "log10 of its share of the sites at 400 °C": {"r²SCAN": -54.2, "PBEsol": -53.1, "RPBE": -47.8}}, "0.2 at.% more Al": {"effective formation energy, eV": {"r²SCAN": 7.1, "PBEsol": 6.86, "RPBE": 6.33}, "log10 of its share of the sites at 400 °C": {"r²SCAN": -48.9, "PBEsol": -47.0, "RPBE": -43.1}}, "0.2 at.% more Rh": {"effective formation energy, eV": {"r²SCAN": 8.79, "PBEsol": 8.75, "RPBE": 7.85}, "log10 of its share of the sites at 400 °C": {"r²SCAN": -59.5, "PBEsol": -59.0, "RPBE": -52.5}}, "r²SCAN relaxation volume": 26.7, "in r²SCAN": {"parts": [{"part": "Al interstitial", "neighbours": {"Rh": "2 at 2.21, 4 at 2.68", "Al": "1 at 2.22, 2 at 2.48"}}], "dumbbell": "Al and Al share Al's site, 2.22 Å apart along about ⟨01-1⟩.", "other atoms far off any site, with that distance": [["Al", 1.11]]}, "structure": {"elements, in order": "Al55Rh54", "positions": [[10.425, -7.2906, 1.4849], [4.5496, -1.4892, 1.4892], [4.5162, 1.5091, 1.5094], [13.3687, -7.4743, 4.4399], [13.3827, -4.4665, 1.487], [7.4671, -4.4665, 1.487], [7.4892, -1.4892, 1.4891], [7.4671, -1.4872, 4.4663], [7.4671, 1.4878, 1.4912], [7.4292, 1.4871, 4.4656], [16.2909, -7.3585, 7.3584], [7.398, 4.448, 1.469], [16.291, -4.5556, 4.5555], [16.3002, -1.4893, 1.4893], [10.4249, -4.4569, 1.4739], [10.425, -4.4687, 4.4686], [10.4249, -1.4893, 1.4891], [10.4249, -1.4741, 4.4567], [10.4249, -1.4851, 7.2903], [10.4249, 1.4782, 1.5043], [10.4249, 1.494, 4.4727], [10.4249, 1.426, 7.5094], [10.4248, 4.312, 1.4935], [10.4249, 4.5308, 4.4046], [19.3605, -4.4728, 7.4414], [10.4252, 6.6622, 2.2736], [19.3605, -1.4936, 4.6236], [13.3648, -4.4636, 4.4635], [13.3686, -4.4399, 7.4742], [13.3606, -1.4893, 1.4892], [13.3828, -1.4871, 4.4663], [13.4517, -1.5095, 7.4265], [13.3827, 1.4878, 1.4913], [13.4205, 1.487, 4.4656], [13.4945, 1.5769, 7.3585], [13.4517, 4.4479, 1.4689], [13.4944, 4.3798, 4.5556], [13.4205, 4.47, 7.4485], [13.4517, 7.4666, 4.4876], [22.3183, -1.4915, 7.4477], [16.3649, -4.4657, 7.4484], [16.3337, -1.4692, 4.4874], [16.4027, -1.4914, 7.4477], [16.3337, 1.5091, 1.5093], [16.4167, 1.4614, 4.4399], [16.4206, 1.485, 7.4505], [16.4206, 4.4719, 4.4635], [16.4167, 4.4957, 7.4741], [16.3336, 7.426, 7.4263], [19.3605, -1.5045, 7.4573], [19.3605, 1.4525, 4.431], [19.3605, 1.4901, 7.4454], [19.3605, 4.5046, 7.4831], [22.3004, 1.485, 7.4505], [1.4889, -0.7049, 0.7046], [2.9319, -2.8792, 0.0994], [3.3536, 0.1332, -0.1331], [2.9324, -0.0992, 2.8794], [3.0029, 3.006, -0.0144], [5.9354, -5.9492, -0.0048], [5.9668, -2.9791, -0.0007], [6.1035, -2.9821, 2.9818], [6.1033, 0.0035, -0.0037], [5.9669, 0.0005, 2.979], [5.9355, 0.0047, 5.9491], [5.9788, 2.9864, -0.0048], [5.9355, 2.9706, 2.9832], [5.9473, 5.9566, -0.0007], [8.9113, -5.9296, -0.0145], [8.9358, -5.9633, 2.9855], [8.9366, -2.9821, -0.0036], [8.9787, -2.9764, 2.9762], [8.9358, -2.9857, 5.963], [8.9785, -0.0022, 0.0021], [8.9366, 0.0035, 2.9819], [8.9113, 0.0143, 5.9294], [8.9358, 2.9846, -0.0072], [8.9114, 2.9508, 2.9928], [8.9439, 2.9785, 5.957], [8.9815, 6.0563, 0.0991], [8.5607, 5.8237, 3.1115], [11.914, -5.9632, 2.9856], [11.8951, -5.9571, 5.957], [11.9132, -2.9821, -0.0036], [11.8713, -2.9763, 2.9762], [11.914, -2.9857, 5.9631], [11.8711, -0.0022, 0.0021], [11.9132, 0.0034, 2.982], [11.9385, 0.0142, 5.9295], [11.914, 2.9847, -0.0071], [11.9384, 2.9508, 2.9928], [11.9059, 2.9785, 5.957], [12.2894, 5.8237, 3.1118], [11.9384, 5.9427, 5.9845], [14.8249, -5.9571, 5.957], [14.7464, -2.9821, 2.982], [14.8711, -2.9833, 5.9649], [14.7464, 0.0035, -0.0036], [14.883, 0.0006, 2.979], [14.9144, 0.0046, 5.949], [14.9142, 2.9706, 2.9832], [14.9605, 2.9785, 5.957], [14.9142, 5.9523, 5.9648], [17.8471, -2.9929, 5.9845], [17.9176, -0.0992, 2.8791], [17.8714, 0.0071, 5.9508], [17.8903, 2.9786, 5.957], [20.8496, 0.007, 5.9509], [-0.3753, 0.1331, -0.1336]]}}, {"defect": "Al interstitial", "stoichiometric": {"effective formation energy, eV": {"r²SCAN": 8.08, "PBEsol": 7.95, "RPBE": 7.24}, "log10 of its share of the sites at 400 °C": {"r²SCAN": -54.7, "PBEsol": -53.7, "RPBE": -48.4}}, "0.2 at.% more Al": {"effective formation energy, eV": {"r²SCAN": 7.24, "PBEsol": 7.02, "RPBE": 6.49}, "log10 of its share of the sites at 400 °C": {"r²SCAN": -49.4, "PBEsol": -47.7, "RPBE": -43.7}}, "0.2 at.% more Rh": {"effective formation energy, eV": {"r²SCAN": 8.92, "PBEsol": 8.91, "RPBE": 8.0}, "log10 of its share of the sites at 400 °C": {"r²SCAN": -60.0, "PBEsol": -59.6, "RPBE": -53.1}}, "r²SCAN relaxation volume": 27.0, "in r²SCAN": {"parts": [{"part": "Al interstitial", "neighbours": {"Rh": "1 at 2.10, 2 at 2.39", "Al": "2 at 2.31, 4 at 2.75"}, "Bader charge": 1.59, "Bader volume": 6.4}], "dumbbell": "Al and Rh share Rh's site, 2.10 Å apart along about ⟨1-10⟩.", "other atoms far off any site, with that distance": [["Rh", 1.04]]}}, {"defect": "Rh interstitial", "stoichiometric": {"effective formation energy, eV": {"r²SCAN": 7.44, "PBEsol": 7.17, "RPBE": 6.63}, "log10 of its share of the sites at 400 °C": {"r²SCAN": -50.0, "PBEsol": -48.0, "RPBE": -44.0}}, "0.2 at.% more Al": {"effective formation energy, eV": {"r²SCAN": 8.28, "PBEsol": 8.1, "RPBE": 7.39}, "log10 of its share of the sites at 400 °C": {"r²SCAN": -55.3, "PBEsol": -54.0, "RPBE": -48.7}}, "0.2 at.% more Rh": {"effective formation energy, eV": {"r²SCAN": 6.59, "PBEsol": 6.21, "RPBE": 5.87}, "log10 of its share of the sites at 400 °C": {"r²SCAN": -44.7, "PBEsol": -42.1, "RPBE": -39.3}}, "r²SCAN relaxation volume": 28.3, "in r²SCAN": {"parts": [{"part": "Rh interstitial", "neighbours": {"Al": "2 at 2.21, 4 at 2.75", "Rh": "1 at 2.23, 2 at 2.53"}, "Bader charge": -1.73, "Bader volume": 18.8}], "dumbbell": "Rh and Rh share Rh's site, 2.23 Å apart along about ⟨101⟩.", "other atoms far off any site, with that distance": [["Rh", 1.12]]}, "structure": {"elements, in order": "Al54Rh55", "positions": [[4.5063, -1.4964, 1.4955], [4.5064, 1.4965, 1.4955], [13.4036, -7.4767, 4.4678], [13.4098, -4.4559, 1.4909], [7.4516, -4.4762, 1.4841], [7.4545, -1.4903, 1.4811], [7.4403, -1.4964, 4.4292], [7.4546, 1.4903, 1.4811], [7.4403, 1.4964, 4.4292], [16.2126, -7.1037, 7.2769], [7.4516, 4.4761, 1.4841], [16.3804, -4.4559, 4.4614], [16.4141, -1.4387, 1.4572], [10.4208, -4.4218, 1.4851], [10.4266, -4.4559, 4.4742], [10.4153, -1.4802, 1.4797], [10.4316, -1.4864, 4.4425], [10.3929, -1.4387, 7.4783], [10.4153, 1.4801, 1.4796], [10.4316, 1.4864, 4.4425], [10.3928, 1.4387, 7.4782], [10.4207, 4.4219, 1.485], [10.4266, 4.4559, 4.4741], [19.3554, -4.4761, 7.4515], [10.5944, 7.104, 1.6585], [19.3668, -1.4964, 4.5063], [13.4036, -4.3759, 4.4678], [13.3971, -4.4559, 7.4447], [13.3782, -1.4864, 1.496], [13.4035, -1.47, 4.4678], [13.4288, -1.4863, 7.4397], [13.3782, 1.4864, 1.4959], [13.4035, 1.4699, 4.4678], [13.4288, 1.4864, 7.4397], [13.4098, 4.4559, 1.4909], [13.4034, 4.3759, 4.4677], [13.3971, 4.4559, 7.4447], [13.4035, 7.4767, 4.4678], [22.3006, -1.4965, 7.4402], [16.3862, -4.4218, 7.4505], [16.3755, -1.4863, 4.4931], [16.3917, -1.4801, 7.456], [16.414, 1.4387, 1.4572], [16.3754, 1.4863, 4.4931], [16.3917, 1.4801, 7.4559], [16.3804, 4.4559, 4.4614], [16.3862, 4.4217, 7.4505], [16.2123, 7.1035, 7.2768], [19.3524, -1.4903, 7.4545], [19.3668, 1.4964, 4.5064], [19.3524, 1.4903, 7.4545], [19.3554, 4.4761, 7.4514], [22.3007, 1.4964, 7.4402], [10.5946, -7.1037, 1.659], [-0.7891, -0.0002, -0.7892], [3.0117, -3.0019, -0.0127], [3.1844, 0.0001, -0.0283], [2.9558, 0.0, 2.9557], [3.0118, 3.0019, -0.0127], [5.9239, -5.9337, 0.0127], [5.9665, -2.9778, 0.001], [5.9681, -2.9934, 2.9675], [6.0211, 0.0, 0.0009], [5.9613, 0.0, 2.9743], [5.9801, 0.0, 5.9799], [5.9666, 2.9777, 0.001], [5.9682, 2.9934, 2.9675], [5.9238, 5.9336, 0.0127], [8.9358, -5.9423, 0.0001], [8.923, -5.9337, 3.0118], [8.9356, -2.9697, 0.0], [8.9346, -2.9778, 2.969], [8.9483, -3.002, 5.9237], [8.9357, 0.0, 0.0], [8.9348, 0.0, 2.9144], [8.964, 0.0, 5.751], [8.9356, 2.9697, -0.0001], [8.9346, 2.9778, 2.969], [8.9484, 3.0019, 5.9238], [8.9356, 5.9424, -0.0001], [8.923, 5.9338, 3.0116], [11.9941, -5.8767, 3.0584], [11.9032, -5.9422, 5.9681], [11.9047, -2.9778, -0.0011], [11.9091, -2.9538, 2.9734], [11.906, -2.956, 5.9653], [11.8501, 0.0, -0.0009], [11.9125, 0.0, 2.9768], [11.9126, 0.0, 5.9588], [11.9047, 2.9778, -0.0011], [11.909, 2.9538, 2.9733], [11.9059, 2.956, 5.9653], [11.9939, 5.8769, 3.0582], [11.9032, 5.9422, 5.968], [14.813, -5.8768, 5.8772], [14.9011, -2.956, 2.9702], [14.8979, -2.9538, 5.9622], [14.6867, -0.0001, 0.0284], [14.8945, 0.0, 2.9769], [14.8946, 0.0, 5.9589], [14.901, 2.956, 2.9703], [14.8979, 2.9538, 5.9622], [14.8129, 5.8767, 5.8772], [17.8723, -2.9778, 5.9665], [17.8431, 0.0001, 3.1844], [17.8722, 0.0, 6.0211], [17.8724, 2.9777, 5.9665], [20.8457, 0.0, 5.9613], [9.7245, -8.9352, 0.7889]]}}], "run_times": ["r²SCAN relaxation of the crystal, and its stresses in each functional, in our DFT code (2 atoms): 15 s on 16 vCPUs (AMD EPYC).", "r²SCAN relaxation in our DFT code (108 atoms): 12 s on 16 vCPUs (AMD EPYC).", "r²SCAN single point, with a search for lower electronic states, in our DFT code, 8 runs (107 to 109 atoms): 17 to 28 s each on one H200.", "PBEsol single point, with a search for lower electronic states, in our DFT code, 8 runs (107 to 109 atoms): 12 to 22 s each on one H200.", "RPBE single point, with a search for lower electronic states, in our DFT code, 8 runs (107 to 109 atoms): 12 to 20 s each on one H200.", "r²SCAN vibrations in our DFT code, 8 runs (107 to 109 atoms): 10 to 93 s each on one H200.", "search for forms on a learned potential, 6 runs (107 to 109 atoms): 22 to 102 s each on 16 vCPUs (AMD EPYC, Intel Xeon).", "r²SCAN single points on proposed structures in our DFT code, 6 runs (107 to 109 atoms): 6 to 12 s each on one H200.", "r²SCAN relaxation in our DFT code, 7 runs (107 to 109 atoms): 8 to 13 s each on one H200."]}